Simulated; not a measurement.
{"formula": "Mg2ScO2(BO3)", "space_group": "Pbam", "property": "elastic stiffness", "method": {"name": "r²SCAN, from the stresses under strains of about 1% with the atoms relaxed, at 0 K", "program": "dft", "known_error": "In our tests of r²SCAN on semiconductors and insulators without moments, the bulk modulus was typically 6% from the measured one (167 crystals), and the shear modulus 4%, mostly too high (57)."}, "notes": ["The constants are the independent ones, in Voigt's notation, with x along a and y in the plane of a and b.", "The first three moduli are a polycrystal's, as Hill's means of Reuss's and Voigt's bounds, and they give the sound speeds and the Debye temperature. The hydrostatic bulk modulus is a single crystal's, in the limit of zero pressure. The minimum conductivity is Cahill's estimate of what vibrations alone would carry in the same solid fully disordered, at high temperature, and isn't the crystal's.", "An elastically stable crystal can still have unstable vibrations.", "The remaining notes are on the crystal's structure and ground state.", "The gap in r²SCAN is typically 20 to 30% too narrow, by our tests."], "structure": {"cell": {"a": 9.385, "b": 12.423, "c": 3.089}, "sites": [["Mg", "2a", 0, 0, 0], ["Mg", "2d", 0, 0.5, 0.5], ["Mg", "4g", 0.0048, 0.283, 0], ["Sc", "4h", 0.2379, 0.1184, 0.5], ["B", "4h", 0.2215, 0.8603, 0.5], ["O", "4g", 0.1026, 0.1431, 0], ["O", "4g", 0.1125, 0.5772, 0], ["O", "4h", 0.1312, 0.356, 0.5], ["O", "4h", 0.1437, 0.7651, 0.5], ["O", "4h", 0.148, 0.957, 0.5]], "relaxed_in": "r²SCAN", "starting_structure": "a guess, made by putting other elements into another crystal's structure, and relaxing or resizing it with learned potentials"}, "values": {"bulk_modulus_GPa": 158, "shear_modulus_GPa": 91.5, "young_modulus_GPa": 230, "poisson_ratio": 0.26, "elastically_stable": true, "elastic_constants_GPa": {"C11": 308, "C12": 97.5, "C13": 75.2, "C22": 355, "C23": 67.9, "C33": 284, "C44": 54.1, "C55": 70.9, "C66": 123}, "density_g_per_cm3": 3.4, "hydrostatic_bulk_modulus_GPa": 157, "bulk_modulus_bounds_GPa": [157, 159], "shear_modulus_bounds_GPa": [86.3, 96.6], "universal_anisotropy_index": 0.61, "bulk_over_shear_modulus": 1.72, "young_moduli_along_x_y_z_GPa": [270, 317, 259], "linear_compressibilities_along_x_y_z_per_TPa": [2.06, 1.76, 2.56], "longitudinal_sound_speed_km_per_s": 9.07, "transverse_sound_speed_km_per_s": 5.19, "mean_sound_speed_km_per_s": 5.76, "debye_temperature_K": 796, "minimum_lattice_thermal_conductivity_W_per_m_K": 2.3}, "ground_state": {"method": "r²SCAN", "program": "dft", "energy_above_hull_meV_per_atom": 1, "magnetic_order": "none"}, "run_times": {"this_property": ["r²SCAN relaxation in a fixed cell for the elastic constants, 7 runs (36 atoms, 60 k-points): from 16 s (5 steps) to 54 s (6 steps) on 16 vCPUs, summing to 4.2 min."]}}